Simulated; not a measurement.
{"film": "amorphous In₂O₃ (in cells of 150 atoms)", "defect": "an oxygen vacancy", "series": "Oxygen vacancies in amorphous In₂O₃ (in cells of 150 atoms), from site to site", "method": "Plane-wave PAW DFT in our DFT code, at the one k-point (¼, ¼, ¼) and at the film's own fixed lattice. r²SCAN found the structures, with the middle of a smooth cutoff at 330 eV in the searches and then at 540 eV. HSE06, DD-PBE0 and HISS are single points at those structures, at 510 eV. DD-PBE0 has 1/ε∞ = 0.238 of exact exchange, by the film's calculated ε∞, and HISS is a double range-separated hybrid. An even number of electrons was relaxed without spin, and then tested for a lower magnetic state in r²SCAN, but in the hybrids only at saddles with a narrow gap. \"HSE06, relaxed\" is no single point, but has each structure converged again in HSE06. At each charge DFT relaxed starting structures about the site, and for a full shell that stayed there a learned potential proposed more. The lowest form at the site was taken, which needn't be the lowest in the cell. Where hops were searched, it then settled, step by step, into any lower minimum that it reaches with its electrons kept, either over less than 0.2 eV or, if that minimum is no hop away, by a way no higher than its lowest hop. Values are for the settled form unless they say otherwise. A vacancy lies at that O site of the perfect film which is left over when all O are matched to those by the least movement, so it can move while trapped electrons stay on some of the same metals. An ionised one often settles at another site, and its main level then includes that move. Annealing, which wasn't done, would let an ionised one find lower sites and the glass close up further about it, and so raise its levels. Where no other start held two electrons, some moved metals or an O by 1 to 3 Å to make room for them, and how fast such a form arises is unknown. A hop moves an O or H by over 1.5 Å to another site, or changes what an H is bonded to. It keeps any trapped electrons at every minimum and saddle on its way, and in r²SCAN has a barrier back of at least 0.15 eV. Its barrier is r²SCAN's highest saddle over the start, with no zero-point energy or correction for images. Where it has several, those within 0.1 eV of that one were tested too, and some lower ones, as where its prefactor is large. Its rate adds the waiting time over any of them that lengthens the wait by a quarter or more in some method. An untested one may still be the slowest. A rate is along that one way, and counts no time in any minimum but the start. A hop's end may fall further. A single hop may be undone, so these aren't the activation energies of diffusion. Climbing-image nudged elastic bands (NEBs) ran towards the likeliest neighbouring minima. A saddle was sought at each hump, and any that converged was relaxed down both sides, until saddles, or NEBs with no hump, joined the two ends, or a few rounds had run. The lowest hops found are given, with each sort of end in turn. Rates are from harmonic transition-state theory with quantum modes and no thermal expansion, times Skodje and Truhlar's tunnelling factor for a parabolic barrier. A prefactor is one saddle's rate divided by exp(−barrier/kT), so it includes the zero-point energy, which the barrier leaves out. Every method's rate has r²SCAN's prefactor, in which any other mode within 15 cm⁻¹ of zero counts as 15. The modes are the whole cell's, at the lower cutoff. Structures and charges are r²SCAN's. A metal counts as bonded to O and to H within 2.65 and 2.45 Å for In. A bond to O is broken or made if it passes that by 0.15 Å on both sides. Coordinates are in Å from the O, the vacant site, the H or the middle of two H.", "film's_making": "The film is modelled by 6 cubic and periodic cells of 150 atoms, with no surface and no hydrogen of their own. They're fully oxidised (In at +3), so no cation dopes them, and they have no carriers. A learned potential cooled each from a melt, at 30 K/ps from 1,900 to 700 K, at no pressure. 6 more of this film's cells were dropped for beginning to crystallise. r²SCAN relaxed the cells to zero pressure, though a cube keeps a shear stress, mostly of 1 to 2 GPa, and aged them: it put a vacancy (neutral, and +2) or a proton at each O, or a hydride beside each metal atom, relaxed, undid that and relaxed again, and kept forms that were over 0.04 eV lower with no O–O or metal–metal bond. A wider search can still find lower ones. A sputtered or ALD film isn't made so, and its structure may differ.", "known_errors": "A random sample of defects was repeated, across some tens of amorphous oxides of In or Sn with various other cations. At the same structures, 55 r²SCAN barriers differed in VASP by 0.04 eV (root mean square; 5% of their mean). Against the RPA at the same structures, 227 barriers differed by 14% of their mean in r²SCAN, 8% in HSE06, 7% in DD-PBE0 and 18% in HISS (root mean squares). On average r²SCAN's were 7% lower, and HISS's 7% higher. The following tests are of the same methods in amorphous In–Ga–Zn oxides, and not in this film. At 34 sites r²SCAN's search was repeated with twice the effort and another seed. Of their 50 lowest barriers, 37 stayed within 0.05 eV. The rest moved by a median of 24%, and three several-fold, mostly as the defect began in another form. At the full cutoff and with opposite finite differences, 12 hops' r²SCAN prefactors moved by 0.08 of a decade (root mean square; 20%), but the harmonic approximation itself wasn't tested. Converged again in cells eight times as large, in r²SCAN at the lower cutoff, 61 barriers moved by 0.10 eV (root mean square; 12% of their mean), and most where the defect rearranges the film widely. Nine more had saddles whose filled level lay over r²SCAN's conduction edge or within 0.3 eV of it, and at least four of those ionised. Even with their electrons kept at the defect, the nine fell by 25% on average (17% in HSE06 at those structures), and two by over 75%. ", "lab_check": "Nothing that this method gives for defects in this film has been checked against measurements. Against six measured amorphous oxides with Sn or Mg, HSE06's gaps were on average 31% too narrow, and HISS's and DD-PBE0's 12 and 15% off (root mean squares). What follows is of the same method in oxides of In, Ga and Zn alone. We found no measured barrier or rate that is known to be this defect's, so these values are unchecked. Models of films' anneals and transistors' drift that were built on like calculations have missed their tests against measurements.", "cell": {"atoms": "In60 O90", "side_Å": 12.58, "film's_density_g/cm³": 7.01}, "site": "cell 4, site 119 (In3), an O that was chosen at random, apart from its cell's others", "charges": [{"charge": "+2", "start": {"vacant_O_site_in_the_perfect_film": {"its_metals_(and_how_many_O_each_has)": "In at 2.06 Å (5 O), In at 2.08 Å (5 O), In at 2.13 Å (6 O)", "Bader_charge_e": -1.26, "electron's_potential_energy_over_the_mean_at_O_eV": 0.18}}, "search": "14 relaxations at neighbouring places, 17 NEBs and 17 saddles", "hops": [{"hop": "the vacancy moves", "saddles_on_the_way": 1, "film's_change": {"furthest_move": "O by 1.99 Å", "move_over_0.5_Å": "5 O and 1 In", "bonds_broken": "6 In–O", "bonds_made": "2 In–O"}, "saddle": {"its_unstable_mode_moves_most": "O", "moving_O's_metals": "In at 2.07 Å (6 O), In at 2.10 Å (5 O)", "atoms_within_3.5_Å_of_the_moving_O_xyz": "O 0.00 0.00 0.00; In -1.36 -0.46 -1.49; In -0.92 -1.06 1.56; O 0.69 1.78 1.90; In 0.42 2.68 0.16; O -2.35 -1.65 0.03; O 0.09 -1.66 -2.62; In 1.67 -2.64 0.15; O 2.14 0.78 -2.19; In 3.08 0.76 -0.11; O 0.72 -2.19 2.28; O 3.05 -1.25 -0.61; O -2.92 1.12 -1.37; O -2.19 0.16 2.70", "imaginary_wavenumber_cm⁻¹": 101}, "end": {"metals_about_the_emptied_site": "In4"}, "end_over_the_start_eV": {"r²SCAN": -0.6, "HSE06": -0.77, "DD-PBE0": -0.75, "HISS": -0.97, "HSE06, relaxed": -0.78}, "barrier_eV": {"r²SCAN": 0.22, "HSE06": 0.26, "DD-PBE0": 0.25, "HISS": 0.31, "HSE06, relaxed": 0.23}, "barrier's_range_across_methods": {"eV": 0.09, "percent_of_their_mean": 35}, "zero-point_change_eV": -0.02, "rates": {"100 °C": {"prefactor_THz": 50.0, "log10_of_the_rate_per_second": {"r²SCAN": 10.7, "HSE06": 10.3, "DD-PBE0": 10.3, "HISS": 9.5, "HSE06, relaxed": 10.6}, "range_in_decades": 1.2}, "250 °C": {"prefactor_THz": 49.0, "log10_of_the_rate_per_second": {"r²SCAN": 11.5, "HSE06": 11.2, "DD-PBE0": 11.3, "HISS": 10.7, "HSE06, relaxed": 11.5}, "range_in_decades": 0.9}, "400 °C": {"prefactor_THz": 49.0, "log10_of_the_rate_per_second": {"r²SCAN": 12.0, "HSE06": 11.8, "DD-PBE0": 11.8, "HISS": 11.3, "HSE06, relaxed": 12.0}, "range_in_decades": 0.7}}}, {"hop": "the vacancy moves", "saddles_on_the_way": 2, "at_the_highest": "a rearrangement on the way", "film's_change": {"furthest_move": "O by 2.15 Å", "move_over_0.5_Å": "16 O and 4 In", "bonds_broken": "14 In–O", "bonds_made": "11 In–O"}, "saddle": {"its_unstable_mode_moves_most": "O", "moving_O's_metals": "In at 2.05 Å (6 O), In at 2.12 Å (5 O), In at 2.14 Å (6 O)", "atoms_within_3.5_Å_of_the_moving_O_xyz": "O 0.00 0.00 0.00; In -1.17 -1.18 -1.20; In -0.64 2.00 -0.30; In 1.11 -0.93 1.58; O 0.43 2.30 1.43; O 0.89 -2.19 -1.49; In 2.41 -0.27 -1.56; O -1.21 1.16 -2.42; O 2.72 -1.26 0.14; O -0.20 -2.88 1.26; O 2.80 1.70 -0.69; O -3.17 -0.28 -1.10", "imaginary_wavenumber_cm⁻¹": 30}, "end": {"metals_about_the_emptied_site": "In5"}, "end_over_the_start_eV": {"r²SCAN": -1.16, "HSE06": -1.15, "DD-PBE0": -1.16, "HISS": -1.13, "HSE06, relaxed": -1.16}, "barrier_eV": {"r²SCAN": 0.72, "HSE06": 0.71, "DD-PBE0": 0.7, "HISS": 0.73}, "barrier's_range_across_methods": {"eV": 0.03, "percent_of_their_mean": 4}, "zero-point_change_eV": -0.04, "rates": {"100 °C": {"prefactor_THz": 1300.0, "log10_of_the_rate_per_second": {"r²SCAN": 5.4, "HSE06": 5.6, "DD-PBE0": 5.7, "HISS": 5.3}, "range_in_decades": 0.4}, "250 °C": {"prefactor_THz": 1300.0, "log10_of_the_rate_per_second": {"r²SCAN": 8.2, "HSE06": 8.3, "DD-PBE0": 8.4, "HISS": 8.1}, "range_in_decades": 0.3}, "400 °C": {"prefactor_THz": 1300.0, "log10_of_the_rate_per_second": {"r²SCAN": 9.7, "HSE06": 9.8, "DD-PBE0": 9.9, "HISS": 9.7}, "range_in_decades": 0.2}}, "notes": ["At the saddle, a run in relaxed HSE06 failed.", "Its prefactor is unusually large, as the modes are much softer at the saddle. The harmonic rate may be too high, or another of its saddles may limit it."]}, {"hop": "the vacancy moves", "saddles_on_the_way": 1, "film's_change": {"furthest_move": "O by 2.84 Å", "move_over_0.5_Å": "8 O", "bonds_broken": "12 In–O", "bonds_made": "11 In–O"}, "saddle": {"its_unstable_mode_moves_most": "O", "moving_O's_metals": "In at 2.07 Å (5 O), In at 2.12 Å (6 O), In at 2.39 Å (6 O)", "atoms_within_3.5_Å_of_the_moving_O_xyz": "O 0.00 0.00 0.00; In 0.18 -1.95 0.69; In 1.57 1.33 0.51; In 0.85 -0.51 -2.17; O -1.33 -0.95 -2.20; In -2.57 0.23 -0.93; O 0.93 1.67 -2.00; O 0.89 -2.49 -1.27; O 1.64 0.60 2.53; O -0.86 2.17 2.19; O 3.02 0.63 -0.86; In -2.30 -0.52 2.37; O -0.65 -1.63 2.87; O -2.72 2.12 -0.01; O -1.38 -3.19 0.16", "imaginary_wavenumber_cm⁻¹": 85}, "end": {"metals_about_the_emptied_site": "In4"}, "end_over_the_start_eV": {"r²SCAN": -1.21, "HSE06": -1.37, "DD-PBE0": -1.36, "HISS": -1.6, "HSE06, relaxed": -1.39}, "barrier_eV": {"r²SCAN": 1.18, "HSE06": 1.25, "DD-PBE0": 1.24, "HISS": 1.43, "HSE06, relaxed": 1.19}, "barrier's_range_across_methods": {"eV": 0.26, "percent_of_their_mean": 20}, "zero-point_change_eV": -0.07, "rates": {"100 °C": {"prefactor_THz": 8800.0, "log10_of_the_rate_per_second": {"r²SCAN": 0.1, "HSE06": -1.0, "DD-PBE0": -0.8, "HISS": -3.4, "HSE06, relaxed": -0.2}, "range_in_decades": 3.5}, "250 °C": {"prefactor_THz": 7700.0, "log10_of_the_rate_per_second": {"r²SCAN": 4.6, "HSE06": 3.8, "DD-PBE0": 3.9, "HISS": 2.1, "HSE06, relaxed": 4.4}, "range_in_decades": 2.5}, "400 °C": {"prefactor_THz": 7300.0, "log10_of_the_rate_per_second": {"r²SCAN": 7.1, "HSE06": 6.5, "DD-PBE0": 6.6, "HISS": 5.1, "HSE06, relaxed": 6.9}, "range_in_decades": 1.9}}, "notes": ["Its prefactor is unusually large, as the modes are much softer at the saddle. The harmonic rate may be too high."]}]}, {"charge": "0", "start": {"vacant_O_site_in_the_perfect_film": {"its_metals_(and_how_many_O_each_has)": "In at 2.06 Å (5 O), In at 2.08 Å (5 O), In at 2.13 Å (6 O)", "Bader_charge_e": -1.26, "electron's_potential_energy_over_the_mean_at_O_eV": 0.18}, "trapped_electrons": {"of_the_highest_filled_level": "In with 4 O has 19% (and gains 0.57 e), In with 4 O has 16% (and gains 0.44 e)", "closest_of_those_metals": "In–In at 2.79 Å, against 3.40 in the perfect film"}}, "search": "15 relaxations at neighbouring places, 8 NEBs and 9 saddles", "ionising": "It can give electrons to the conduction band. In r²SCAN the lowest such way found has its top 0.51 eV over the start. That is only an upper bound, and has no rate, since the band lies well over its true edge at this k-point.", "hops": "None with a converged saddle and its electrons trapped all the way was found within about 3.5 eV, which doesn't show that there is none.", "notes": ["The search went on past any minimum in which its electrons stayed on the same two metals, or in the same lone pair of a Sn, Sb or Ge, and counted that as its own site."]}], "note_on_the_runs": "A run of rough relaxations has up to four, with the time of all and the steps of the longest.", "run_times": ["rough r²SCAN relaxations of a search, in our DFT code, 8 runs (149 atoms): 242 to 955 s each on 4 vCPUs (AMD EPYC, Intel Xeon).", "rough r²SCAN bands, with their saddles and descents, in our DFT code, 25 runs (149 atoms): 271 to 4,964 s each on 4 vCPUs (AMD EPYC, Intel Xeon).", "r²SCAN saddle search and single point, in our DFT code, 4 runs (149 atoms): 204 to 385 s each on 8 vCPUs (AMD EPYC).", "single points in HSE06, DD-PBE0, HISS, with the search for lower states, in our DFT code, 6 runs (149 atoms): 797 to 1,355 s each on 16 vCPUs (AMD EPYC, Intel Xeon).", "HSE06 saddle search and single point, in our DFT code, 2 runs (149 atoms): 954 to 1,136 s each on 16 vCPUs (AMD EPYC, Intel Xeon).", "r²SCAN relaxation and single point, in our DFT code, 3 runs (149 atoms): 164 to 230 s each on 8 vCPUs (AMD EPYC).", "HSE06 relaxation and single point, in our DFT code, 3 runs (149 atoms): 396 to 650 s each on 16 vCPUs (AMD EPYC, Intel Xeon).", "the whole cell's rough r²SCAN force constants, by finite differences, in our DFT code, 5 runs (149 atoms): 141 to 245 s each on one H100.", "single points in r²SCAN, HSE06, DD-PBE0, HISS, with the search for lower states, in our DFT code, 2 runs (149 atoms): 37 to 39 s each on one H100."]}